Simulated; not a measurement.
{"property": "nucleation of a metal on a surface: a small cluster", "metal": "Re", "atoms": 3, "substrate": "bare Ge(100), with buckled dimers (p(2×2))", "series": ["Re clusters on bare Ge(100), with buckled dimers (p(2×2)), by the number of atoms", "Clusters of 3 atoms on bare Ge(100), with buckled dimers (p(2×2)), by the metal", "Clusters of 3 Re atoms, by the substrate"], "slab": "The slab was cut from the bulk crystal, with 7 atomic layers and an H-capped back. The lowest 2 layers and their H are held. Its cell has 72 atoms. The p(2×2) buckling stands in for the real face's closely related c(4×2).", "method": "Plane-wave PAW DFT, with a dipole correction, a 2×2 k-mesh shifted off Γ and 0.03 eV of Gaussian smearing, from which the energies are extrapolated to none. r²SCAN+rVV10 (cutoff 510 eV) chose the structures. PBEsol (510 eV) and rev-vdW-DF2 (510 eV) relaxed those again wherever they give a value, with no wider search. All are on r²SCAN+rVV10's lattice. In the DFT code each final energy had a search for lower electronic states with collinear spins, which doesn't try every magnetic order. There is no spin–orbit, zero-point or thermal term, and no vibrations were calculated. The free atom is in each method's lowest state, which needn't be the real atom's.", "search": "The learned potentials PET-MAD-S v1.6.0 and PET-OMat-S v1.0.0 (with D3) and a third one relaxed 594 random, grown and altered starts, some of them as deep as the lone adatom, and any that split or came within 4.3 Å of its periodic image was dropped. r²SCAN+rVV10 at 450 eV on a 1×1 k-mesh shifted off Γ began to relax 16 of their low structures, and went on with 5, of which 2 had the full settings. A potential also chose some of the relaxations' steps, but every structure here ends on DFT's own forces (at most 0.06 eV/Å, or 0.08 in the other relaxed methods). The lone adatom was relaxed from a structure that another search had found.", "definitions": "On the learned potentials most of this metal's clusters break bonds of this surface, so flat and heaped ones aren't compared. The energies are of the lowest structure that was met by relaxing clusters onto the surface, and include any reaction, so the binding against free atoms is only a lower bound. A positive binding is a gain.", "known_errors": "This method missed our own marks against measurements. In r²SCAN+rVV10, dimers' binding on metals had a median error of 47% (0.09 eV; always guessing the measured median gives 34%), too strong in 6 of 14, with the right sign in 10 of 11 changes over 0.1 eV. Lone atoms' binding, nearly all on metals, had a median error of 26% (0.53 eV; always guessing the measured median gives 15%), too strong in 21 of 26, with the right sign in 48 of 62 changes over 0.1 eV. Whether the flat cluster of six is the lower gave the observed wetting in 50 of 59 pairs, and wrongly said 'wets' in 9 and 'does not wet' in 0, while guessing that metals alone are wetted gets 50. No nitride, silica or passivated face was among these. A search of twice the effort from another seed, on 5 random pairs of this sort, ended over 0.1 eV lower for 3 of 10 structures and as much higher for 1 (by at most 0.6 eV, or 4% of that one's binding against free atoms).", "doubts": ["Some of these results are doubtful; see the notes after them."], "energies_eV": {"binding per atom, against lone adatoms": {"r²SCAN+rVV10": 0.36, "PBEsol": 0.12, "rev-vdW-DF2": 0.31}, "energy per atom over the bulk metal": {"r²SCAN+rVV10": 1.29, "PBEsol": 1.17, "rev-vdW-DF2": 1.15}, "binding per atom, against free atoms": {"r²SCAN+rVV10": 6.67, "PBEsol": 7.62, "rev-vdW-DF2": 6.94}}, "agreement_on_the_sign": {"binding per atom, against lone adatoms": "all 3 methods agree"}, "structures_in_r²SCAN+rVV10": {"surface_cell_ang": [[11.31, 0.0], [0.0, 11.31]], "lowest": {"shape": "planar", "distances_between_neighbours_ang": [2.48, 2.61, 2.68], "each_atom's_nearest_in_the_slab_ang": ["Ge 2.44, Ge 2.54, Ge 2.57, Ge 2.75", "Ge 2.47, Ge 2.50, Ge 2.53, Ge 2.56, Ge 2.67, Ge 2.84", "Ge 2.44, Ge 2.52, Ge 2.54, Ge 2.55, Ge 2.67"], "heights_over_the_clean_slab's_highest_atom_but_H_ang": [-2.1, -1.34, -1.21], "slab_bonds_parted": {"Ge–Ge": 8}, "largest_move_of_a_slab_atom_but_H_ang": 2.99, "bader_charge_e": -0.08, "atoms'_Hirshfeld_moments_muB": [0.3, 0.2, 0.1], "moment_of_the_cell_muB": 1.0, "highest_filled_and_lowest_empty_level_on_the_mesh_from_the_vacuum_eV": [-4.87, -4.73], "binding_within_the_cluster_lifted_off_and_frozen_eV": 5.17, "binding_of_that_frozen_cluster_to_the_slab_eV": 14.84, "distance_to_its_periodic_image_ang": 8.9, "atoms_from_its_middle_ang": ["Re -0.99 0.90 -0.55", "Re 1.47 0.46 0.21", "Re -0.49 -1.36 0.34"], "nearest_slab_atoms_ang": ["Ge -1.02 1.03 -2.99", "Ge 1.72 -1.83 1.27", "Ge 1.86 1.06 2.58", "Ge 3.26 -0.34 -1.34", "Ge -2.59 -2.68 0.77", "Ge -0.62 0.43 2.13", "Ge -2.70 -0.90 -1.09", "Ge 0.31 -3.12 -1.33", "Ge 0.90 2.53 -1.19", "Ge 2.57 2.83 0.78", "Ge -2.26 2.26 1.57", "Ge -1.17 3.69 -0.08", "Ge -3.78 1.09 0.01"]}}, "lone_adatom": {"binding_against_the_free_atom_eV": {"r²SCAN+rVV10": 6.31, "PBEsol": 7.5, "rev-vdW-DF2": 6.63}, "in_r²SCAN+rVV10": {"each_atom's_nearest_in_the_slab_ang": ["Ge 2.40, Ge 2.51, Ge 2.59, Ge 2.59, Ge 2.63, Ge 2.69"], "heights_over_the_clean_slab's_highest_atom_but_H_ang": [-2.09], "slab_bonds_parted": {"Ge–Ge": 7}, "largest_move_of_a_slab_atom_but_H_ang": 4.24, "bader_charge_e": -0.18, "atoms'_Hirshfeld_moments_muB": [0.2], "moment_of_the_cell_muB": 1.0, "highest_filled_and_lowest_empty_level_on_the_mesh_from_the_vacuum_eV": [-4.72, -4.41]}}, "free_atom's_unpaired_electrons": {"r²SCAN+rVV10": 5.0, "PBEsol": 5.0, "rev-vdW-DF2": 5.0, "HSE06+D3(BJ)": 5.0}, "bulk_metal_cohesive_energy_eV": {"r²SCAN+rVV10": 7.96, "PBEsol": 8.79, "rev-vdW-DF2": 8.08}, "clean_slab_in_r²SCAN+rVV10": {"band_edges_from_the_vacuum_on_a_2x2_mesh_through_Gamma_eV": [-4.95, -4.65]}, "other_runs": "Those of the lone adatom, the clean slab and the other references are in this pair's record of two atoms, and each smaller cluster's in its own.", "notes_on_the_results": {"doubts": ["The lone adatom lies 2.1 Å below the slab's highest atom but H, and so in the surface or a hollow of it.", "An atom of the lowest cluster of 2 lies 2.1 Å below the slab's highest atom but H, and so in the surface or a hollow of it.", "Under the lowest cluster, a slab atom over 4.5 Å away moved by 0.6 Å, so its energy may include a change of the surface itself.", "An atom of the lowest cluster lies 2.1 Å below the slab's highest atom but H, and so in the surface or a hollow of it.", "The cluster that the energies use lies wholly beneath the slab's top layer, so they say nothing of how the metal binds to this surface or wets it.", "On the learned potentials, bonds of the slab parted under 91% of the clusters of four that were let down on it. Such structures are many, so a lower one may well have been missed, for the lone adatom too.", "The program questioned the state or energy of the lowest cluster of 2 in HSE06+D3(BJ) (dispersion_reference_change)."]}, "run_times": ["relaxations with a learned potential, and not DFT, 2 runs (75 atoms): 12 to 24 s each on one shared H100.", "search for a cluster's structures on the learned potential PET-MAD-S v1.6.0 (75 atoms): 875 s on 8 vCPUs (AMD EPYC).", "search for a cluster's structures on the learned potential PET-OMat-S v1.0.0 (75 atoms): 925 s on 8 vCPUs (AMD EPYC).", "r²SCAN+rVV10 points of a first look at a cluster, in the DFT code, 6 runs (75 atoms): 15 to 20 s each on one H100.", "r²SCAN+rVV10 points of a first look at a cluster (first steps chosen on PET-MAD-S v1.6.0, corrected to them), in the DFT code, 5 runs (75 atoms): 25 to 42 s each on one H100.", "r²SCAN+rVV10 points of a first look at a cluster (first steps chosen on PET-OMat-S v1.0.0, corrected to them), in the DFT code, 5 runs (75 atoms): 22 to 33 s each on one H100.", "r²SCAN+rVV10 points that relax a cluster (first steps chosen on PET-MAD-S v1.6.0, corrected to them), in the DFT code, 3 runs (75 atoms): 25 to 35 s each on one H100.", "r²SCAN+rVV10 points that relax a cluster (first steps chosen on PET-OMat-S v1.0.0, corrected to them), in the DFT code, 2 runs (75 atoms): 19 s each on one H100.", "r²SCAN+rVV10 points that relax a cluster, with the search for lower states (first steps chosen on PET-MAD-S v1.6.0, corrected to them), in the DFT code, 2 runs (75 atoms): 45 to 56 s each on one H100.", "search for a cluster's structures at the lone adatom's depth, on the learned potential PET-MAD-S v1.6.0, 2 runs (75 atoms): 136 to 147 s each on 16 vCPUs (AMD EPYC).", "search for a cluster's structures at the lone adatom's depth, on the learned potential PET-OMat-S v1.0.0, 2 runs (75 atoms): 110 to 111 s each on 16 vCPUs (AMD EPYC).", "PBEsol points that relax a cluster, with the search for lower states (first steps chosen on PET-MAD-S v1.6.0, corrected to them), in the DFT code (75 atoms): 39 s on one H100.", "rev-vdW-DF2 points that relax a cluster, with the search for lower states (first steps chosen on PET-MAD-S v1.6.0, corrected to them), in the DFT code (75 atoms): 84 s on one H100.", "r²SCAN+rVV10 single points of a cluster lifted off its slab, with the search for lower states, in the DFT code (3 atoms): 26 s on one H100."]}